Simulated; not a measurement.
{"series": "Wet etching by water, helped by H₃PO₄, with 3 further water molecules: Si–SiH₃, with H or OH on the centre", "what_changes": "the number of OH groups on the centre", "about": "These values are gathered from the members' own records, and the series may have further members that aren't given here. A pair of members is compared in the methods that have both. The methods disagree on it if two put it in opposite orders, each by more than any stated margin, and it's otherwise too close to tell if one is within that margin. Signs are counted likewise. A percentage is null where the mean size is within the margin. Agreement between methods doesn't show that they're right.", "quantities": [{"quantity": "the free-energy barrier at 25 °C, in kJ/mol, as the largest rise from the separate reactants, their complex or an intermediate", "methods_and_checks": ["Each cluster is a free molecule, whose name gives the bond that breaks after a dash, or as atoms 1 and 2 of its SMILES, and one step's rate isn't a film's etch rate. The functionals' values are def2-TZVPD single points by PySCF 2.15.1, in SMD water unless another continuum is named, on B3LYP-D4's structures, which a learned potential proposed, and with B3LYP-D4's vibrations. Any CCSD(T) is Psi4 1.11's DLPNO, with MP2's correction to the basis limit and ωB97M-V's solvation. The separate reactants are the cluster alone, and the etchant with its waters, each at 1 mol/L but for water, which is pure. Every method's barrier is along the path whose top is the lowest found by ωB97M-V, though it may start from a minimum beside that path, and every method's highest free energy is on that same path, which needn't be the lowest by the other methods. These calculations missed their check against measurements. ωB97M-V's barriers are 13 kJ/mol (17%) off on average for molecules in water, and order 49 of 53 clearly different pairs rightly, but its differences are about as far off as the measured ones are large. Against films' etch rates it's 27 kJ/mol (30%) off for Si, Ge and their compounds, and 44 (54%) too low for metals' oxides. It orders only 24 of 35 clear pairs of films rightly, and wrongly makes nitride faster than silica in dilute HF, and Ge slower than Si in H₂O₂.", "Water's own path also runs in such a bath, so a barrier above water's doesn't mean that this etchant slows the step."], "members": [{"member": "SiH₃–SiH₃", "note": "Direct.", "ωB97M-V": 143.2, "PBE0-D3(BJ)": 138.1, "r²SCAN-D4": 138.4, "LC-ωPBE-D3(BJ)": 153.6, "ωB97M-V in C-PCM": 151.4}, {"member": "SiH₂(OH)–SiH₃", "note": "Direct.", "ωB97M-V": 114.4, "PBE0-D3(BJ)": 110.4, "r²SCAN-D4": 110.7, "LC-ωPBE-D3(BJ)": 129.0, "ωB97M-V in C-PCM": 118.5}, {"member": "SiH(OH)₂–SiH₃", "note": "Direct.", "ωB97M-V": 102.3, "PBE0-D3(BJ)": 96.7, "r²SCAN-D4": 94.0, "LC-ωPBE-D3(BJ)": 116.3, "ωB97M-V in C-PCM": 102.6}, {"member": "Si(OH)₃–SiH₃", "note": "Associative.", "ωB97M-V": 100.8, "PBE0-D3(BJ)": 97.7, "r²SCAN-D4": 95.1, "LC-ωPBE-D3(BJ)": 114.3, "ωB97M-V in C-PCM": 104.3}], "agreement": {"margin": 4.0, "all methods": {"on_each_member's_sign": {"agree": 4, "disagree": 0}, "on_each_pair's_order": {"agree": 5, "disagree": 0, "too_close_to_tell": 1}}, "PBE0-D3(BJ) against ωB97M-V": {"on_each_member's_sign": {"agree": 4, "disagree": 0}, "on_each_pair's_order": {"agree": 5, "disagree": 0, "too_close_to_tell": 1}, "mean_difference": -4.45, "mean_absolute_difference_as_percent_of_the_mean_size": 3.9, "mean_absolute_difference_in_changes_between_members_as_percent_of_their_mean_size": 6.2}, "r²SCAN-D4 against ωB97M-V": {"on_each_member's_sign": {"agree": 4, "disagree": 0}, "on_each_pair's_order": {"agree": 5, "disagree": 0, "too_close_to_tell": 1}, "mean_difference": -5.62, "mean_absolute_difference_as_percent_of_the_mean_size": 4.9, "mean_absolute_difference_in_changes_between_members_as_percent_of_their_mean_size": 10.6}, "LC-ωPBE-D3(BJ) against ωB97M-V": {"on_each_member's_sign": {"agree": 4, "disagree": 0}, "on_each_pair's_order": {"agree": 5, "disagree": 0, "too_close_to_tell": 1}, "mean_difference": 13.1, "mean_absolute_difference_as_percent_of_the_mean_size": 11.4, "mean_absolute_difference_in_changes_between_members_as_percent_of_their_mean_size": 9.4}, "ωB97M-V in C-PCM against ωB97M-V": {"on_each_member's_sign": {"agree": 4, "disagree": 0}, "on_each_pair's_order": {"agree": 5, "disagree": 0, "too_close_to_tell": 1}, "mean_difference": 4.03, "mean_absolute_difference_as_percent_of_the_mean_size": 3.5, "mean_absolute_difference_in_changes_between_members_as_percent_of_their_mean_size": 17.4}}}, {"quantity": "the path's highest free energy above the separate reactants at 25 °C, in kJ/mol", "methods_and_checks": ["Each cluster is a free molecule, whose name gives the bond that breaks after a dash, or as atoms 1 and 2 of its SMILES, and one step's rate isn't a film's etch rate. The functionals' values are def2-TZVPD single points by PySCF 2.15.1, in SMD water unless another continuum is named, on B3LYP-D4's structures, which a learned potential proposed, and with B3LYP-D4's vibrations. Any CCSD(T) is Psi4 1.11's DLPNO, with MP2's correction to the basis limit and ωB97M-V's solvation. The separate reactants are the cluster alone, and the etchant with its waters, each at 1 mol/L but for water, which is pure. Every method's barrier is along the path whose top is the lowest found by ωB97M-V, though it may start from a minimum beside that path, and every method's highest free energy is on that same path, which needn't be the lowest by the other methods. These calculations missed their check against measurements. ωB97M-V's barriers are 13 kJ/mol (17%) off on average for molecules in water, and order 49 of 53 clearly different pairs rightly, but its differences are about as far off as the measured ones are large. Against films' etch rates it's 27 kJ/mol (30%) off for Si, Ge and their compounds, and 44 (54%) too low for metals' oxides. It orders only 24 of 35 clear pairs of films rightly, and wrongly makes nitride faster than silica in dilute HF, and Ge slower than Si in H₂O₂.", "Water's own path also runs in such a bath, so a barrier above water's doesn't mean that this etchant slows the step."], "members": [{"member": "SiH₃–SiH₃", "ωB97M-V": 143.2, "PBE0-D3(BJ)": 138.1, "r²SCAN-D4": 138.4, "LC-ωPBE-D3(BJ)": 153.6, "ωB97M-V in C-PCM": 151.4}, {"member": "SiH₂(OH)–SiH₃", "ωB97M-V": 114.4, "PBE0-D3(BJ)": 110.4, "r²SCAN-D4": 110.7, "LC-ωPBE-D3(BJ)": 129.0, "ωB97M-V in C-PCM": 118.5}, {"member": "SiH(OH)₂–SiH₃", "ωB97M-V": 102.3, "PBE0-D3(BJ)": 96.7, "r²SCAN-D4": 94.0, "LC-ωPBE-D3(BJ)": 116.3, "ωB97M-V in C-PCM": 102.6}, {"member": "Si(OH)₃–SiH₃", "ωB97M-V": 100.8, "PBE0-D3(BJ)": 97.7, "r²SCAN-D4": 95.1, "LC-ωPBE-D3(BJ)": 114.3, "ωB97M-V in C-PCM": 104.3}], "agreement": {"margin": 4.0, "all methods": {"on_each_member's_sign": {"agree": 4, "disagree": 0}, "on_each_pair's_order": {"agree": 5, "disagree": 0, "too_close_to_tell": 1}}, "PBE0-D3(BJ) against ωB97M-V": {"on_each_member's_sign": {"agree": 4, "disagree": 0}, "on_each_pair's_order": {"agree": 5, "disagree": 0, "too_close_to_tell": 1}, "mean_difference": -4.45, "mean_absolute_difference_as_percent_of_the_mean_size": 3.9, "mean_absolute_difference_in_changes_between_members_as_percent_of_their_mean_size": 6.2}, "r²SCAN-D4 against ωB97M-V": {"on_each_member's_sign": {"agree": 4, "disagree": 0}, "on_each_pair's_order": {"agree": 5, "disagree": 0, "too_close_to_tell": 1}, "mean_difference": -5.62, "mean_absolute_difference_as_percent_of_the_mean_size": 4.9, "mean_absolute_difference_in_changes_between_members_as_percent_of_their_mean_size": 10.6}, "LC-ωPBE-D3(BJ) against ωB97M-V": {"on_each_member's_sign": {"agree": 4, "disagree": 0}, "on_each_pair's_order": {"agree": 5, "disagree": 0, "too_close_to_tell": 1}, "mean_difference": 13.1, "mean_absolute_difference_as_percent_of_the_mean_size": 11.4, "mean_absolute_difference_in_changes_between_members_as_percent_of_their_mean_size": 9.4}, "ωB97M-V in C-PCM against ωB97M-V": {"on_each_member's_sign": {"agree": 4, "disagree": 0}, "on_each_pair's_order": {"agree": 5, "disagree": 0, "too_close_to_tell": 1}, "mean_difference": 4.03, "mean_absolute_difference_as_percent_of_the_mean_size": 3.5, "mean_absolute_difference_in_changes_between_members_as_percent_of_their_mean_size": 17.4}}}]}